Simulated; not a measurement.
{"material": "P6₄22 TaSi₂(10-10) on P-3m1 AgScSe₂(10-10)", "family": "metals on semiconductors and insulators", "design": {"substrate": "AgScSe2", "film": "TaSi2", "fit": 1}, "method": "One abrupt interface between two stoichiometric slabs in vacuum, at 0 K, with the film strained to the substrate. Indices are on the axes of each space group's standard setting. Each crystal was relaxed beforehand in r²SCAN+rVV10 in VASP. The learned potential PET-MAD ranked its faces and endings, and with D3 chose the arrangement, and but for magnetic metals and some other magnets set the film's thinning and inner displacements and each slab's far face, which DFT holds as they are. r²SCAN+rVV10 in our DFT code (PAW, 480 eV, dipole correction) relaxed up to 6 Å on each side of the interface, and the same atoms of each slab alone, for up to three pairs of endings. The values are those of the pair with the highest work of separation less the cost of its two cuts, which is the potential's less what the bare slabs gain in DFT. Band edges are those of the unstrained bulk crystals in HSE06, plus any spin–orbit shift from r²SCAN in VASP, lined up by the atoms' potentials in each slab's middle, and followed to the interface along any field there.", "check_against_measurements": {"summary": "The barriers were compared with published measurements on 249 pairs, whatever face was measured and with a pair's two barriers related by its measured gap, and were 0.45 eV off for electrons and 0.53 for holes (root mean square), with the largest misses on wide gaps. Their differences between two substrates under one metal beat predicting none, though for electrons only narrowly without the gaps of over 5 eV, but those between two metals on one substrate didn't: they were 0.44 eV off against 0.38, though 70% of those measured at 0.2 eV or more had the right sign. The works were compared with those of 62 pairs, mostly from liquid drops on ceramics or glass and then raised by 28% (the median by which the solid metals' calculated surface energies exceed their liquids' measured surface tensions), and were 0.76 J/m² too high on average, most of all on nitrides, SiC and diamond, and their differences were worse than predicting none (1.04 against 0.54 J/m²). The dipole is unchecked. Where two metals' barriers were calculated to differ by 0.65 eV or more, the measured difference was typically a third of that, so a ranking of metals is the calculation's, and may not hold in real contacts. The 25 electron barriers that were calculated at 0.6 eV or less, with 1.5 eV or more for holes, were 0.5 eV too low on average. About a fifth of the library was added after this comparison: most of its magnets, ordered alloys and semimetals, every crystal of over 24 atoms, and those with Pr, Nd or a noble gas. Eleven electron barriers with those metals, seven of them Cr's, were then 0.77 eV off, or 0.43 without Cr on BN, which was 2.2 eV too low. Three more were stopped unfinished.", "properties": {"electron barrier": {"bar": "missed, with an error in a change of substrate of 0.63 eV, against a bar of 0.40 and 1.31 for predicting no change", "least_change_taken_as_resolved": "0.65 eV"}, "hole barrier": {"bar": "missed, with an error in a change of substrate of 0.80 eV, against a bar of 0.40 and 1.71 for predicting no change", "least_change_taken_as_resolved": "0.8 eV"}}, "failed": {"a barrier's change between two metals on one substrate": "an error of 0.44 eV, against a bar of 0.40 and 0.38 for predicting no change", "work of separation": "an error in a change of 1.04 J/m², against a bar of 0.45 and 0.54 for predicting no change"}}, "known_limit": "Against measurements of liquid metals on crystals with a gap, this method's works of separation did worse than predicting no change. They are those of ideal, clean faces, and can be many times the measured ones, above all on diamond, SiC and nitrides.", "warnings": ["Nothing tests how far the two crystals would react in time, or whether this interface could be grown. Other faces, endings or oxygen contents can give very different values."], "caution": "Some of these results are doubtful; see the notes after them.", "substrate": {"formula": "AgScSe2", "space_group": "P-3m1", "lattice_lengths_A": [3.885, 3.885, 6.591], "face": "(10-10)", "cells_in_the_ending": 1, "outer_planes_before_relaxing": "Se, AgSc at 1.1 Å, Se at 2.2 Å", "on_the_relaxed_bare_face": "each element's outermost atom lies at a depth of 0.0 Å for Se, 1.5 Å for Sc and 1.7 Å for Ag", "hse06_gap_eV": 1.35, "r2scan_rvv10_gap_without_spin_orbit_coupling_eV": 0.91, "spin_orbit_coupling_included": true, "bare_ionisation_energy_eV": 6.17, "bare_electron_affinity_eV": 4.82}, "film": {"formula": "TaSi2", "space_group": "P6_422", "lattice_lengths_A": [4.767, 4.767, 6.553], "face": "(10-10)", "cells_in_the_ending": 1, "outer_planes_before_relaxing": "Ta, Si₂ at 0.7 Å, Si at 1.3 Å, Ta₂ at 2.1 Å", "on_the_relaxed_bare_face": "each element's outermost atom lies at a depth of 0.0 Å for Ta and 0.3 Å for Si", "note": "The lattice lengths are the unstrained crystal's, and the bare levels the strained film's.", "bare_work_function_eV": 3.89}, "fit": "4 cells of TaSi₂(10-10) on 5 of AgScSe₂(10-10), with [0001] along [0001], in 128.0 Å² and 248 atoms; the film is strained by +1.9% and +0.6% in the plane and −0.2% along its normal", "values": {"electron_barrier_eV": 0.74, "hole_barrier_eV": 0.61, "work_of_separation_J_per_m2": 1.71, "shortest_distance_across_A": 2.43, "interface_dipole_eV": -1.67}, "standard_errors": {}, "definitions": {"electron_barrier_eV": "The substrate's conduction edge less the Fermi level.", "hole_barrier_eV": "The Fermi level less the substrate's valence edge.", "work_of_separation_J_per_m2": "The energy to part the interface into two relaxed slabs, with the film still strained.", "shortest_distance_across_A": "The shortest distance between an atom of the substrate and one of the film.", "interface_dipole_eV": "How far joining raises the film's levels against the substrate's, from where a common vacuum level puts them."}, "search": ["the learned potential PET-MAD, with D3's dispersion, relaxed 32 placings of 2 pairs of endings, and has a work of separation of 1.83 J/m² for this one", "AgScSe₂ ends, before relaxing and in one cell of its face, in Se, AgSc at 1.1 Å, Se at 2.2 Å", "TaSi₂ ends, before relaxing and in one cell of its face, in Ta, Si₂ at 0.7 Å, Si at 1.3 Å, Ta₂ at 2.1 Å", "TaSi₂ is chiral, and the search may have laid it in either hand"], "other_endings": ["in the same DFT with TaSi₂ ending in Si₂, Si at 0.7 Å, Ta₂ at 1.4 Å, Si at 2.2 Å, which ranks 0.60 J/m² behind: electron barrier 0.77 eV, hole barrier 0.58 eV, dipole −1.14 eV and work of separation 1.10 J/m², with a bare work function of 4.45 eV for TaSi₂ and Si–Se nearest across (its joined cell's furthest atom, of Ag, moved 2.71 Å; less sure, for a rearranged joined cell, a rearranged bare slab and the start of a reaction or of mixing)"], "bonding": "shortest distance across 2.43 Å (Si–Ag, the film's atom first); contacts within 1.17 times their covalent radii and 0.7 Å of both atoms' shortest: Si–Ag 7.0 per nm² at 2.43–2.67 Å, Ta–Se 4.7 per nm² at 2.46–2.99 Å, Ta–Ag 3.1 per nm² at 3.01–3.21 Å", "structure": {"cell_A": [[0.0, 6.591, 0.0], [-19.425, 0.0, 0.0], [0.0, 0.0, 50.4]], "symbols": "Se Ag Sc Se Se Ag Sc Se Se Ag Sc Se Se Ag Sc Se Se Ag Sc Se Se Ag Sc Se Se Ag Sc Se Se Ag Sc Se Se Ag Sc Se Se Ag Sc Se Se Ag Sc Se Se Ag Sc Se Se Ag Sc Se Se Ag Sc Se Se Ag Sc Se Se Ag Sc Se Se Ag Sc Se Se Ag Sc Se Se Ag Sc Se Se Ag Sc Se Se Ag Sc Se Se Ag Sc Se Se Ag Sc Se Se Ag Sc Se Se Ag Sc Se Se Ag Sc Se Se Ag Sc Se Se Ag Sc Se Se Ag Sc Se Se Ag Sc Se Se Ag Sc Se Se Ag Sc Se Se Ag Sc Se Se Ag Sc Se Se Ag Sc Se Si Si Si Ta Ta Si Si Si Ta Si Si Si Ta Ta Si Si Si Ta Si Si Si Ta Ta Si Si Si Ta Si Si Si Ta Ta Si Si Si Ta Si Si Si Ta Ta Si Si Si Ta Si Si Si Ta Ta Si Si Si Ta Si Si Si Ta Ta Si Si Si Ta Si Si Si Ta Ta Si Si Si Ta Si Si Si Ta Ta Si Si Si Ta Si Si Si Ta Ta Si Si Si Ta Si Si Si Ta Ta Si Si Si Ta Si Si Si Ta Ta Si Si Si Ta", "substrate_atoms": 140, "positions_from_the_learned_potential_A": [[-13.6, 1.6, 7.58], [-15.54, 6.53, 8.82], [-15.54, 2.93, 8.76], [-13.6, 4.68, 9.67], [-15.54, 1.69, 11.06], [-13.6, 6.48, 12.0], [-13.6, 3.29, 12.06], [-15.54, 4.83, 13.17], [-13.6, 1.76, 14.29], [-15.54, 0.0, 15.41], [-15.54, 3.3, 15.41], [-13.6, 4.83, 16.54], [-15.54, 1.76, 17.66], [-13.6, 0.0, 18.78], [-13.6, 3.3, 18.78], [-11.66, 4.83, 19.9], [-13.6, 1.76, 21.02], [-15.54, 0.0, 22.14], [-15.54, 3.3, 22.14], [-13.6, 4.83, 23.26], [-15.54, 1.76, 24.39], [-13.66, 0.11, 25.57], [-13.6, 3.35, 25.45], [-11.63, 4.98, 26.39], [-13.55, 2.01, 27.87], [-13.08, 1.7, 30.55], [-15.44, 3.57, 28.81], [-13.6, 5.46, 29.31], [-9.71, 1.6, 7.58], [-11.66, 6.53, 8.82], [-11.66, 2.93, 8.76], [-9.71, 4.68, 9.67], [-11.66, 1.69, 11.06], [-9.71, 6.48, 12.0], [-9.71, 3.29, 12.06], [-11.66, 4.83, 13.17], [-9.71, 1.76, 14.29], [-11.66, 0.0, 15.41], [-11.66, 3.3, 15.41], [-9.71, 4.83, 16.54], [-11.66, 1.76, 17.66], [-9.71, 0.0, 18.78], [-9.71, 3.3, 18.78], [-7.77, 4.83, 19.9], [-9.71, 1.76, 21.02], [-11.66, 0.0, 22.14], [-11.66, 3.3, 22.14], [-9.71, 4.83, 23.26], [-11.66, 1.76, 24.39], [-9.65, 0.21, 25.84], [-9.7, 3.34, 25.44], [-7.74, 4.9, 26.5], [-9.75, 1.99, 27.93], [-10.21, 1.15, 30.54], [-11.64, 3.72, 28.61], [-9.67, 5.27, 29.54], [-5.83, 1.6, 7.58], [-7.77, 6.53, 8.82], [-7.77, 2.93, 8.76], [-5.83, 4.68, 9.67], [-7.77, 1.69, 11.06], [-5.83, 6.48, 12.0], [-5.83, 3.29, 12.06], [-7.77, 4.83, 13.17], [-5.83, 1.76, 14.29], [-7.77, 0.0, 15.41], [-7.77, 3.3, 15.41], [-5.83, 4.83, 16.54], [-7.77, 1.76, 17.66], [-5.83, 0.0, 18.78], [-5.83, 3.3, 18.78], [-3.89, 4.83, 19.9], [-5.83, 1.76, 21.02], [-7.77, 0.0, 22.14], [-7.77, 3.3, 22.14], [-5.83, 4.83, 23.26], [-7.77, 1.76, 24.39], [-5.77, 0.07, 25.56], [-5.81, 3.32, 25.48], [-3.92, 4.86, 26.62], [-5.93, 1.8, 27.89], [-5.25, 1.08, 30.5], [-7.77, 3.56, 28.69], [-5.88, 5.04, 29.97], [-1.94, 1.6, 7.58], [-3.89, 6.53, 8.82], [-3.89, 2.93, 8.76], [-1.94, 4.68, 9.67], [-3.89, 1.69, 11.06], [-1.94, 6.48, 12.0], [-1.94, 3.29, 12.06], [-3.89, 4.83, 13.17], [-1.94, 1.76, 14.29], [-3.89, 0.0, 15.41], [-3.89, 3.3, 15.41], [-1.94, 4.83, 16.54], [-3.89, 1.76, 17.66], [-1.94, 0.0, 18.78], [-1.94, 3.3, 18.78], [-0.0, 4.83, 19.9], [-1.94, 1.76, 21.02], [-3.89, 0.0, 22.14], [-3.89, 3.3, 22.14], [-1.94, 4.83, 23.26], [-3.89, 1.76, 24.39], [-1.98, 0.02, 25.64], [-1.96, 3.34, 25.46], [-0.02, 4.85, 26.54], [-1.9, 1.83, 27.69], [-2.51, 0.7, 29.84], [-3.99, 3.34, 28.76], [-1.97, 4.71, 29.71], [-17.48, 1.6, 7.58], [-0.0, 6.53, 8.82], [-0.0, 2.93, 8.76], [-17.48, 4.68, 9.67], [-0.0, 1.69, 11.06], [-17.48, 6.48, 12.0], [-17.48, 3.29, 12.06], [-19.43, 4.83, 13.17], [-17.48, 1.76, 14.29], [-19.43, 0.0, 15.41], [-19.43, 3.3, 15.41], [-17.48, 4.83, 16.54], [-19.43, 1.76, 17.66], [-17.48, 0.0, 18.78], [-17.48, 3.3, 18.78], [-15.54, 4.83, 19.9], [-17.48, 1.76, 21.02], [-19.43, 0.0, 22.14], [-19.43, 3.3, 22.14], [-17.48, 4.83, 23.26], [-19.43, 1.76, 24.39], [-17.52, 0.11, 25.72], [-17.49, 3.32, 25.49], [-15.54, 4.87, 26.51], [-17.38, 1.9, 27.97], [-18.92, 0.95, 30.54], [-19.37, 3.41, 28.74], [-17.51, 5.32, 29.33], [-11.78, 0.43, 42.81], [-9.7, 3.05, 42.82], [-13.17, 5.03, 42.44], [-9.47, 0.63, 41.71], [-12.01, 2.84, 41.71], [-10.74, 5.04, 41.08], [-9.6, 2.81, 40.28], [-11.88, 0.67, 40.27], [-8.31, 5.04, 39.67], [-9.58, 0.62, 39.02], [-11.9, 2.86, 39.01], [-10.74, 5.04, 38.4], [-11.95, 0.64, 37.64], [-9.53, 2.85, 37.64], [-8.32, 5.04, 36.92], [-12.02, 2.84, 36.24], [-9.46, 0.64, 36.24], [-10.73, 5.01, 35.6], [-12.01, 0.64, 34.97], [-9.47, 2.82, 34.91], [-13.16, 5.02, 34.4], [-9.5, 0.59, 33.54], [-12.01, 2.86, 33.53], [-10.68, 4.93, 32.72], [-9.24, 2.83, 32.16], [-11.88, 0.47, 32.37], [-8.22, 5.08, 31.67], [-16.64, 0.43, 42.81], [-14.56, 3.05, 42.82], [-18.03, 5.03, 42.44], [-14.32, 0.63, 41.71], [-16.87, 2.84, 41.71], [-15.6, 5.04, 41.08], [-14.46, 2.81, 40.28], [-16.74, 0.67, 40.27], [-13.17, 5.04, 39.67], [-14.44, 0.62, 39.02], [-16.75, 2.86, 39.01], [-15.6, 5.04, 38.4], [-16.81, 0.64, 37.64], [-14.38, 2.85, 37.64], [-13.17, 5.04, 36.92], [-16.88, 2.85, 36.25], [-14.32, 0.65, 36.24], [-15.59, 5.03, 35.62], [-16.85, 0.66, 34.96], [-14.34, 2.84, 34.94], [-18.03, 5.04, 34.41], [-14.34, 0.61, 33.55], [-16.86, 2.89, 33.56], [-15.6, 5.06, 32.79], [-14.52, 2.89, 32.22], [-16.84, 0.65, 32.34], [-13.2, 4.98, 31.69], [-2.07, 0.43, 42.81], [-19.41, 3.05, 42.82], [-3.46, 5.03, 42.44], [-19.18, 0.63, 41.71], [-2.3, 2.84, 41.71], [-1.03, 5.04, 41.08], [-19.31, 2.81, 40.28], [-2.17, 0.67, 40.27], [-18.03, 5.04, 39.67], [-19.29, 0.62, 39.02], [-2.18, 2.86, 39.01], [-1.03, 5.04, 38.4], [-2.24, 0.64, 37.64], [-19.24, 2.85, 37.64], [-18.03, 5.04, 36.93], [-2.3, 2.85, 36.26], [-19.17, 0.65, 36.25], [-1.03, 5.05, 35.62], [-2.3, 0.66, 34.97], [-19.2, 2.83, 34.94], [-3.45, 5.05, 34.38], [-19.23, 0.62, 33.55], [-2.23, 2.89, 33.61], [-1.06, 5.04, 32.79], [-19.27, 2.89, 32.11], [-2.26, 0.68, 32.3], [-17.97, 5.01, 31.73], [-6.92, 0.43, 42.81], [-4.84, 3.05, 42.82], [-8.31, 5.03, 42.44], [-4.61, 0.63, 41.71], [-7.15, 2.84, 41.71], [-5.88, 5.04, 41.08], [-4.74, 2.81, 40.28], [-7.03, 0.67, 40.27], [-3.46, 5.04, 39.67], [-4.73, 0.62, 39.02], [-7.04, 2.86, 39.01], [-5.88, 5.04, 38.4], [-7.1, 0.64, 37.64], [-4.67, 2.85, 37.64], [-3.46, 5.04, 36.93], [-7.17, 2.84, 36.26], [-4.6, 0.65, 36.25], [-5.88, 5.04, 35.64], [-7.14, 0.64, 34.97], [-4.6, 2.85, 34.95], [-8.31, 5.02, 34.39], [-4.67, 0.64, 33.57], [-7.05, 2.88, 33.63], [-5.86, 5.02, 32.85], [-4.45, 2.83, 32.13], [-7.13, 0.65, 32.34], [-3.53, 5.14, 31.66]], "relaxed_positions_A": [[-13.6, 1.6, 7.58], [-15.54, 6.53, 8.82], [-15.54, 2.93, 8.76], [-13.6, 4.68, 9.67], [-15.54, 1.69, 11.06], [-13.6, 6.48, 12.0], [-13.6, 3.29, 12.06], [-15.54, 4.83, 13.17], [-13.6, 1.76, 14.29], [-15.54, 0.0, 15.41], [-15.54, 3.3, 15.41], [-13.6, 4.83, 16.54], [-15.54, 1.76, 17.66], [-13.6, 0.0, 18.78], [-13.6, 3.3, 18.78], [-11.66, 4.83, 19.9], [-13.6, 1.76, 21.02], [-15.54, 0.0, 22.14], [-15.54, 3.3, 22.14], [-13.6, 4.83, 23.26], [-15.54, 1.76, 24.39], [-13.66, 0.15, 25.68], [-13.6, 3.35, 25.45], [-11.62, 4.98, 26.37], [-13.53, 1.98, 27.86], [-13.0, 1.87, 30.54], [-15.4, 3.58, 28.83], [-13.56, 5.45, 29.3], [-9.71, 1.6, 7.58], [-11.66, 6.53, 8.82], [-11.66, 2.93, 8.76], [-9.71, 4.68, 9.67], [-11.66, 1.69, 11.06], [-9.71, 6.48, 12.0], [-9.71, 3.29, 12.06], [-11.66, 4.83, 13.17], [-9.71, 1.76, 14.29], [-11.66, 0.0, 15.41], [-11.66, 3.3, 15.41], [-9.71, 4.83, 16.54], [-11.66, 1.76, 17.66], [-9.71, 0.0, 18.78], [-9.71, 3.3, 18.78], [-7.77, 4.83, 19.9], [-9.71, 1.76, 21.02], [-11.66, 0.0, 22.14], [-11.66, 3.3, 22.14], [-9.71, 4.83, 23.26], [-11.66, 1.76, 24.39], [-9.63, 0.16, 25.72], [-9.7, 3.35, 25.44], [-7.74, 4.88, 26.53], [-9.75, 1.96, 27.87], [-10.18, 1.17, 30.49], [-11.62, 3.71, 28.59], [-9.67, 5.29, 29.53], [-5.83, 1.6, 7.58], [-7.77, 6.53, 8.82], [-7.77, 2.93, 8.76], [-5.83, 4.68, 9.67], [-7.77, 1.69, 11.06], [-5.83, 6.48, 12.0], [-5.83, 3.29, 12.06], [-7.77, 4.83, 13.17], [-5.83, 1.76, 14.29], [-7.77, 0.0, 15.41], [-7.77, 3.3, 15.41], [-5.83, 4.83, 16.54], [-7.77, 1.76, 17.66], [-5.83, 0.0, 18.78], [-5.83, 3.3, 18.78], [-3.89, 4.83, 19.9], [-5.83, 1.76, 21.02], [-7.77, 0.0, 22.14], [-7.77, 3.3, 22.14], [-5.83, 4.83, 23.26], [-7.77, 1.76, 24.39], [-5.79, 0.1, 25.69], [-5.82, 3.33, 25.47], [-3.91, 4.86, 26.58], [-5.93, 1.8, 27.92], [-5.22, 1.09, 30.5], [-7.81, 3.5, 28.74], [-5.83, 5.05, 29.96], [-1.94, 1.6, 7.58], [-3.89, 6.53, 8.82], [-3.89, 2.93, 8.76], [-1.94, 4.68, 9.67], [-3.89, 1.69, 11.06], [-1.94, 6.48, 12.0], [-1.94, 3.29, 12.06], [-3.89, 4.83, 13.17], [-1.94, 1.76, 14.29], [-3.89, 0.0, 15.41], [-3.89, 3.3, 15.41], [-1.94, 4.83, 16.54], [-3.89, 1.76, 17.66], [-1.94, 0.0, 18.78], [-1.94, 3.3, 18.78], [0.0, 4.83, 19.9], [-1.94, 1.76, 21.02], [-3.89, 0.0, 22.14], [-3.89, 3.3, 22.14], [-1.94, 4.83, 23.26], [-3.89, 1.76, 24.39], [-1.97, 0.02, 25.55], [-1.95, 3.33, 25.44], [-0.01, 4.88, 26.5], [-1.91, 1.82, 27.66], [-2.41, 0.73, 29.85], [-3.95, 3.35, 28.72], [-1.96, 4.69, 29.74], [-17.48, 1.6, 7.58], [-0.0, 6.53, 8.82], [-0.0, 2.93, 8.76], [-17.48, 4.68, 9.67], [-0.0, 1.69, 11.06], [-17.48, 6.48, 12.0], [-17.48, 3.29, 12.06], [-19.43, 4.83, 13.17], [-17.48, 1.76, 14.29], [-19.43, 0.0, 15.41], [-19.43, 3.3, 15.41], [-17.48, 4.83, 16.54], [-19.43, 1.76, 17.66], [-17.48, 0.0, 18.78], [-17.48, 3.3, 18.78], [-15.54, 4.83, 19.9], [-17.48, 1.76, 21.02], [-19.43, 0.0, 22.14], [-19.43, 3.3, 22.14], [-17.48, 4.83, 23.26], [-19.43, 1.76, 24.39], [-17.49, 0.15, 25.83], [-17.47, 3.33, 25.47], [-15.53, 4.87, 26.5], [-17.37, 1.89, 27.97], [-18.66, 1.07, 30.46], [-19.38, 3.44, 28.67], [-17.49, 5.24, 29.36], [-11.8, 0.43, 42.89], [-9.72, 3.05, 42.9], [-13.19, 5.03, 42.51], [-9.49, 0.63, 41.79], [-12.03, 2.84, 41.78], [-10.76, 5.04, 41.16], [-9.62, 2.81, 40.35], [-11.91, 0.67, 40.35], [-8.34, 5.04, 39.74], [-9.61, 0.62, 39.09], [-11.92, 2.86, 39.09], [-10.77, 5.04, 38.48], [-11.98, 0.64, 37.72], [-9.55, 2.85, 37.72], [-8.35, 5.04, 36.98], [-12.04, 2.83, 36.27], [-9.49, 0.65, 36.28], [-10.76, 5.03, 35.64], [-12.03, 0.63, 34.99], [-9.5, 2.84, 34.93], [-13.18, 5.03, 34.43], [-9.53, 0.61, 33.56], [-12.08, 2.83, 33.54], [-10.72, 4.96, 32.77], [-9.05, 2.73, 32.03], [-11.94, 0.49, 32.33], [-8.28, 5.08, 31.67], [-16.66, 0.43, 42.89], [-14.58, 3.05, 42.9], [-18.05, 5.03, 42.51], [-14.35, 0.63, 41.79], [-16.89, 2.84, 41.78], [-15.62, 5.04, 41.16], [-14.48, 2.81, 40.35], [-16.77, 0.67, 40.35], [-13.2, 5.04, 39.74], [-14.46, 0.62, 39.09], [-16.78, 2.86, 39.09], [-15.62, 5.04, 38.48], [-16.83, 0.64, 37.72], [-14.41, 2.85, 37.72], [-13.19, 5.04, 36.97], [-16.9, 2.84, 36.29], [-14.34, 0.65, 36.28], [-15.62, 5.04, 35.67], [-16.9, 0.63, 35.0], [-14.36, 2.85, 34.97], [-18.06, 5.05, 34.44], [-14.36, 0.62, 33.58], [-16.89, 2.87, 33.6], [-15.62, 5.03, 32.83], [-14.54, 2.89, 32.2], [-16.85, 0.6, 32.37], [-13.24, 4.99, 31.71], [-2.09, 0.43, 42.89], [-19.44, 3.05, 42.9], [-3.48, 5.03, 42.51], [-19.2, 0.63, 41.79], [-2.32, 2.84, 41.78], [-1.05, 5.04, 41.16], [-19.34, 2.81, 40.35], [-2.2, 0.67, 40.35], [-18.05, 5.04, 39.74], [-19.32, 0.62, 39.09], [-2.21, 2.86, 39.09], [-1.05, 5.04, 38.48], [-2.26, 0.64, 37.72], [-19.26, 2.85, 37.72], [-18.05, 5.04, 36.98], [-2.32, 2.84, 36.31], [-19.2, 0.65, 36.3], [-1.06, 5.06, 35.66], [-2.33, 0.65, 35.0], [-19.22, 2.85, 34.98], [-3.48, 5.06, 34.41], [-19.25, 0.63, 33.58], [-2.25, 2.89, 33.65], [-1.08, 5.06, 32.79], [-19.26, 2.86, 32.14], [-2.35, 0.73, 32.28], [-18.02, 5.02, 31.75], [-6.95, 0.43, 42.89], [-4.87, 3.05, 42.9], [-8.34, 5.03, 42.51], [-4.64, 0.63, 41.79], [-7.18, 2.84, 41.78], [-5.91, 5.04, 41.16], [-4.77, 2.81, 40.35], [-7.05, 0.67, 40.35], [-3.48, 5.04, 39.74], [-4.75, 0.62, 39.09], [-7.07, 2.86, 39.09], [-5.91, 5.04, 38.48], [-7.12, 0.64, 37.72], [-4.69, 2.85, 37.72], [-3.48, 5.04, 36.98], [-7.19, 2.84, 36.31], [-4.62, 0.65, 36.3], [-5.91, 5.05, 35.69], [-7.19, 0.62, 34.99], [-4.63, 2.87, 34.98], [-8.33, 5.03, 34.41], [-4.7, 0.64, 33.61], [-7.06, 2.87, 33.66], [-5.9, 5.03, 32.87], [-4.45, 2.84, 32.17], [-7.17, 0.69, 32.26], [-3.56, 5.15, 31.69]], "largest_force_eV_per_A": 0.056}, "notes_on_the_results": {"warnings": ["The joined cell has rearranged, moving an atom of Ag in AgScSe₂ by 3.6 Å, and another search could end elsewhere.", "The crystals have begun to react or mix, and the values include that. These atoms have lost at least half of their shortest bonds to their own crystal, and are bonded to the other: 5 Ag of AgScSe₂ (from Se to Si).", "Alone, the slab of AgScSe₂ has rearranged, moving an atom of Ag by 2.0 Å. Its bare levels are that slab's, and the work is measured against it."]}, "run_times": ["structure search with the learned potential PET-MAD and D3 (248 atoms): 768 s on 16 vCPUs (AMD EPYC).", "r²SCAN+rVV10 potentials and edges of a bulk crystal in our DFT code (4 atoms): 3 s on 16 vCPUs (AMD EPYC).", "HSE06 band edges of a bulk crystal in our DFT code (4 atoms): 14 s on 16 vCPUs (AMD EPYC).", "r²SCAN+rVV10 relaxation of a slab in our DFT code, 2 runs (248 atoms): 1,076 to 1,361 s each on 60 vCPUs (Intel Xeon).", "r²SCAN+rVV10 single point of a slab in our DFT code, 2 runs (248 atoms): 541 to 848 s each on 60 vCPUs (AMD EPYC, Intel Xeon).", "r²SCAN+rVV10 relaxation of a slab in our DFT code, 3 runs (108 to 140 atoms): 178 to 464 s each on 16 vCPUs (AMD EPYC).", "r²SCAN+rVV10 single point of a slab in our DFT code, 3 runs (108 to 140 atoms): 73 to 305 s each on 16 vCPUs (AMD EPYC)."]}